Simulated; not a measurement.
{"material": "Pnma NiSi(001) on C2/c Y₂MoO₆(110)", "family": "metals on semiconductors and insulators", "design": {"substrate": "Y2MoO6", "film": "NiSi", "fit": 1}, "method": "One abrupt interface between two stoichiometric slabs in vacuum, at 0 K, with the film strained to the substrate. Indices are on the axes of each space group's standard setting. Each crystal was relaxed beforehand in r²SCAN+rVV10 in VASP. The learned potential PET-MAD ranked its faces and endings, and with D3 chose the arrangement, and but for magnetic metals and some other magnets set the film's thinning and inner displacements and each slab's far face, which DFT holds as they are. r²SCAN+rVV10 in our DFT code (PAW, 480 eV, dipole correction) relaxed up to 6 Å on each side of the interface, and the same atoms of each slab alone, for up to three pairs of endings. The values are those of the pair with the highest work of separation less the cost of its two cuts, which is the potential's less what the bare slabs gain in DFT. Band edges are those of the unstrained bulk crystals in HSE06, plus any spin–orbit shift from r²SCAN in VASP, lined up by the atoms' potentials in each slab's middle, and followed to the interface along any field there.", "check_against_measurements": {"summary": "The barriers were compared with published measurements on 249 pairs, whatever face was measured and with a pair's two barriers related by its measured gap, and were 0.45 eV off for electrons and 0.53 for holes (root mean square), with the largest misses on wide gaps. Their differences between two substrates under one metal beat predicting none, though for electrons only narrowly without the gaps of over 5 eV, but those between two metals on one substrate didn't: they were 0.44 eV off against 0.38, though 70% of those measured at 0.2 eV or more had the right sign. The works were compared with those of 62 pairs, mostly from liquid drops on ceramics or glass and then raised by 28% (the median by which the solid metals' calculated surface energies exceed their liquids' measured surface tensions), and were 0.76 J/m² too high on average, most of all on nitrides, SiC and diamond, and their differences were worse than predicting none (1.04 against 0.54 J/m²). The dipole is unchecked. Where two metals' barriers were calculated to differ by 0.65 eV or more, the measured difference was typically a third of that, so a ranking of metals is the calculation's, and may not hold in real contacts. The 25 electron barriers that were calculated at 0.6 eV or less, with 1.5 eV or more for holes, were 0.5 eV too low on average. About a fifth of the library was added after this comparison: most of its magnets, ordered alloys and semimetals, every crystal of over 24 atoms, and those with Pr, Nd or a noble gas. Eleven electron barriers with those metals, seven of them Cr's, were then 0.77 eV off, or 0.43 without Cr on BN, which was 2.2 eV too low. Three more were stopped unfinished.", "properties": {"electron barrier": {"bar": "missed, with an error in a change of substrate of 0.63 eV, against a bar of 0.40 and 1.31 for predicting no change", "least_change_taken_as_resolved": "0.65 eV"}, "hole barrier": {"bar": "missed, with an error in a change of substrate of 0.80 eV, against a bar of 0.40 and 1.71 for predicting no change", "least_change_taken_as_resolved": "0.8 eV"}}, "failed": {"a barrier's change between two metals on one substrate": "an error of 0.44 eV, against a bar of 0.40 and 0.38 for predicting no change", "work of separation": "an error in a change of 1.04 J/m², against a bar of 0.45 and 0.54 for predicting no change"}}, "known_limit": "Against measurements of liquid metals on crystals with a gap, this method's works of separation did worse than predicting no change. They are those of ideal, clean faces, and can be many times the measured ones, above all on diamond, SiC and nitrides.", "warnings": ["Only those faces of Y₂MoO₆ that have small cells were tried, so it may have one of lower energy.", "Nothing tests how far the two crystals would react in time, or whether this interface could be grown. Other faces, endings or oxygen contents can give very different values."], "caution": "Some of these results are doubtful; see the notes after them.", "substrate": {"formula": "Y2MoO6", "space_group": "C2/c", "lattice_lengths_A": [16.307, 10.98, 5.335], "face": "(110)", "cells_in_the_ending": 1, "outer_planes_before_relaxing": "O, O₂ at 1.3 Å, Mo at 1.5 Å, YO₂ at 2.7 Å (the cut goes through a plane of YO₂, and leaves it partly filled, with O)", "on_the_relaxed_bare_face": "each element's outermost atom lies at a depth of 0.0 Å for O, 1.4 Å for Mo and 2.8 Å for Y", "hse06_gap_eV": 3.33, "r2scan_rvv10_gap_without_spin_orbit_coupling_eV": 2.3, "spin_orbit_coupling_included": true, "bare_ionisation_energy_eV": 8.73, "bare_electron_affinity_eV": 5.4}, "film": {"formula": "NiSi", "space_group": "Pnma", "lattice_lengths_A": [5.109, 3.329, 5.567], "face": "(001)", "cells_in_the_ending": 1, "outer_planes_before_relaxing": "Si, Ni at 0.6 Å, Ni at 1.3 Å, Si at 1.9 Å", "on_the_relaxed_bare_face": "each element's outermost atom lies at a depth of 0.0 Å for Si and 0.6 Å for Ni", "note": "The lattice lengths are the unstrained crystal's, and the bare levels the strained film's.", "bare_work_function_eV": 4.64}, "fit": "6 cells of NiSi(001) on 2 of Y₂MoO₆(110), with [010] along [1-12], in 101.3 Å² and 336 atoms; the film is strained by +1.2% and −1.9% in the plane and +0.7% along its normal", "values": {"electron_barrier_eV": 0.31, "hole_barrier_eV": 3.02, "work_of_separation_J_per_m2": 1.02, "shortest_distance_across_A": 1.64, "interface_dipole_eV": -1.08}, "standard_errors": {"work_of_separation_J_per_m2": 0.02, "electron_barrier_eV": 0.2, "hole_barrier_eV": 0.2, "interface_dipole_eV": 0.44, "shortest_distance_across_A": 0.02}, "definitions": {"electron_barrier_eV": "The substrate's conduction edge less the Fermi level.", "hole_barrier_eV": "The Fermi level less the substrate's valence edge.", "work_of_separation_J_per_m2": "The energy to part the interface into two relaxed slabs, with the film still strained.", "shortest_distance_across_A": "The shortest distance between an atom of the substrate and one of the film.", "interface_dipole_eV": "How far joining raises the film's levels against the substrate's, from where a common vacuum level puts them.", "standard_errors": "Rough allowances for tied endings, a field in a slab, charge in r²SCAN's bands or a semimetal's gap on the k-mesh. They aren't statistical, and leave out the method's own error."}, "search": ["the learned potential PET-MAD, with D3's dispersion, relaxed 32 placings of 2 pairs of endings, and has a work of separation of 1.07 J/m² for this one", "Y₂MoO₆ ends, before relaxing and in one cell of its face, in O, O₂ at 1.3 Å, Mo at 1.5 Å, YO₂ at 2.7 Å (the cut goes through a plane of YO₂, and leaves it partly filled, with O)", "NiSi ends, before relaxing and in one cell of its face, in Si, Ni at 0.6 Å, Ni at 1.3 Å, Si at 1.9 Å"], "other_endings": ["in the same DFT with Y₂MoO₆ ending in O, MoO at 1.2 Å, O at 1.5 Å, YO at 2.1 Å (the cut goes through a plane of YO₂, and leaves it partly filled, with O), which ranks 0.04 J/m² behind: electron barrier 0.39 eV, hole barrier 2.94 eV, dipole −0.29 eV and work of separation 0.97 J/m², with a bare ionisation energy of 7.86 eV for Y₂MoO₆ and Si–O nearest across (its joined cell's furthest atom, of O, moved 2.26 Å; less sure, for charge in r²SCAN's own bands and a rearranged joined cell)", "another pair of endings ties with the first, in this ranking or in the potential's alone, so its values could have come first"], "bonding": "shortest distance across 1.64 Å (Si–O, the film's atom first); contacts within 1.17 times their covalent radii and 0.7 Å of both atoms' shortest: Si–O 3.0 per nm² at 1.64–1.66 Å, Ni–O 2.0 per nm² at 1.98–2.04 Å, Ni–Mo 1.0 per nm² at 2.83 Å", "structure": {"cell_A": [[2.782, 9.493, 0.0], [-10.67, 0.0, 0.0], [0.0, 0.0, 57.6]], "symbols": "O O O Mo O O Y O Y O Mo O O O Y O O Y Y O O Y O O O Mo O Y O O Y O O O O Mo Mo O O O O Y O O Y O Mo O O O Y O O Y Y O O Y O O O Mo O Y O O Y O O O O Mo Mo O O O O Y O O Y O Mo O O O Y O O Y Y O O Y O O O Mo O Y O Y O O Mo O O O O O O Mo O O Y O Y O Mo O O O Y O O Y Y O O Y O O O Mo O Y O O Y O O O O Mo Mo O O O O Y O O Y O Mo O O O Y O O Y Y O O Y O O O Mo O Y O O Y O O O O Mo Mo O O O O Y O O Y O Mo O O O Y O O Y Y O O Y O O O Mo O Y O Y O O Mo O O O Si Ni Ni Si Si Ni Ni Si Si Ni Ni Si Si Ni Ni Si Si Ni Ni Si Si Ni Ni Si Si Ni Ni Si Si Ni Ni Si Si Ni Ni Si Si Ni Ni Si Si Ni Ni Si Si Ni Ni Si Si Ni Ni Si Si Ni Ni Si Si Ni Ni Si Si Ni Ni Si Si Ni Ni Si Si Ni Ni Si Si Ni Ni Si Si Ni Ni Si Si Ni Ni Si Si Ni Ni Si Si Ni Ni Si Si Ni Ni Si Si Ni Ni Si Si Ni Ni Si Si Ni Ni Si Si Ni Ni Si Si Ni Ni Si Si Ni Ni Si", "substrate_atoms": 216, "positions_from_the_learned_potential_A": [[-4.23, 6.34, 7.18], [-2.35, 4.64, 8.32], [-2.49, 7.62, 8.92], [-3.37, 6.09, 8.61], [-4.77, 2.14, 9.77], [-4.79, 5.85, 9.85], [-0.95, 4.06, 9.99], [-2.08, 5.65, 10.77], [-6.44, 7.57, 10.74], [-3.1, 0.33, 11.17], [-3.96, 1.95, 11.3], [-2.46, 2.98, 11.43], [-5.0, 3.78, 11.83], [-5.06, 7.31, 12.36], [-3.71, 5.59, 12.25], [-2.41, 7.69, 12.52], [-5.17, 1.38, 12.56], [-3.95, 9.16, 12.87], [-0.89, 3.4, 13.68], [-2.46, 1.58, 13.83], [-2.37, 4.99, 13.89], [-6.43, 6.94, 14.21], [-5.05, 5.22, 14.24], [-5.04, 8.71, 14.72], [-7.62, 9.39, 14.81], [-3.67, 1.02, 15.08], [-4.48, 2.62, 15.17], [-3.61, 4.89, 15.8], [-2.5, 6.86, 16.02], [-1.82, 3.26, 16.08], [-3.77, 8.6, 16.52], [-5.26, 6.72, 16.7], [-3.03, 0.78, 16.74], [-0.36, 1.17, 17.3], [-5.11, 4.16, 17.51], [-1.0, 2.81, 17.62], [-6.66, 6.61, 17.85], [-2.55, 5.26, 17.95], [-7.3, 8.25, 18.17], [-4.63, 8.65, 18.73], [-2.4, 2.7, 18.76], [-3.89, 0.82, 18.94], [-5.84, 6.16, 19.39], [-5.15, 2.56, 19.44], [-4.05, 4.54, 19.66], [-3.18, 6.81, 20.3], [-3.99, 8.41, 20.38], [-0.04, 0.03, 20.65], [-2.62, 0.72, 20.75], [-2.6, 4.18, 21.23], [-1.22, 2.46, 21.25], [-5.27, 4.42, 21.55], [-5.22, 7.86, 21.62], [-6.72, 6.01, 21.74], [-3.72, 0.27, 22.68], [-2.44, 7.91, 22.8], [-5.17, 1.87, 22.87], [-3.89, 3.83, 23.18], [-2.5, 2.1, 23.2], [-2.49, 5.56, 23.67], [-5.07, 6.25, 23.77], [-3.67, 7.37, 24.04], [-4.48, 8.97, 24.13], [-1.05, 1.75, 24.76], [-5.29, 3.72, 24.98], [-4.6, 0.12, 25.04], [-6.55, 5.46, 25.48], [-2.71, 3.58, 25.66], [-3.03, 7.13, 25.7], [-5.69, 7.52, 26.25], [-2.56, 1.02, 26.47], [-6.33, 9.16, 26.58], [-4.11, 3.47, 26.8], [-5.33, 2.12, 26.91], [-4.75, 5.11, 27.13], [-2.08, 5.51, 27.69], [-7.73, 9.05, 27.72], [-3.89, 7.18, 27.9], [-3.29, 3.02, 28.34], [-5.15, 8.91, 28.4], [-1.5, 1.39, 28.62], [-5.96, 3.66, 29.26], [-1.44, 5.27, 29.34], [-5.37, 6.38, 29.61], [-2.62, 7.07, 29.71], [-5.4, 1.05, 30.21], [-6.56, 8.82, 30.17], [-2.76, 1.3, 30.56], [-2.62, 4.7, 30.66], [-4.21, 2.9, 30.71], [-3.74, 6.61, 31.53], [-5.3, 4.9, 31.88], [-5.23, 8.16, 31.97], [-1.34, 0.69, 32.1], [-2.53, 8.39, 32.0], [-5.45, 2.5, 32.63], [-2.7, 3.24, 33.05], [-6.51, 4.35, 33.12], [-2.12, 5.96, 33.3], [-6.59, 8.22, 33.71], [-2.8, 0.59, 34.04], [-4.32, 2.19, 34.44], [-0.2, 0.52, 34.14], [-5.72, 4.11, 34.67], [-1.51, 0.08, 35.46], [-4.7, 8.1, 35.35], [-1.58, 1.56, 36.38], [-5.38, 1.25, 36.38], [1.1, 6.34, 7.18], [-7.69, 4.64, 8.32], [-7.83, 7.62, 8.92], [-8.71, 6.09, 8.61], [0.56, 2.14, 9.77], [0.55, 5.85, 9.85], [-6.28, 4.06, 9.99], [-7.42, 5.65, 10.77], [-1.11, 7.57, 10.74], [-8.43, 0.33, 11.17], [-9.29, 1.95, 11.3], [-7.79, 2.98, 11.43], [0.34, 3.78, 11.83], [0.28, 7.31, 12.36], [1.62, 5.59, 12.25], [-7.74, 7.69, 12.52], [0.16, 1.38, 12.56], [1.39, 9.16, 12.87], [-6.22, 3.4, 13.68], [-7.8, 1.58, 13.83], [-7.7, 4.99, 13.89], [-1.09, 6.94, 14.21], [0.28, 5.22, 14.24], [0.3, 8.71, 14.72], [-2.28, 9.39, 14.81], [-9.0, 1.02, 15.08], [-9.82, 2.62, 15.17], [-8.94, 4.89, 15.8], [-7.84, 6.86, 16.02], [-7.15, 3.26, 16.08], [1.56, 8.6, 16.52], [0.08, 6.72, 16.7], [-8.36, 0.78, 16.74], [-5.69, 1.17, 17.3], [0.23, 4.16, 17.51], [-6.33, 2.81, 17.62], [-1.32, 6.61, 17.85], [-7.89, 5.26, 17.95], [-1.96, 8.25, 18.17], [0.7, 8.65, 18.73], [-7.73, 2.7, 18.76], [-9.22, 0.82, 18.94], [-0.51, 6.16, 19.39], [0.18, 2.56, 19.44], [1.28, 4.54, 19.66], [-8.51, 6.81, 20.3], [1.34, 8.41, 20.38], [-5.37, 0.03, 20.65], [-7.95, 0.72, 20.75], [-7.94, 4.18, 21.23], [-6.55, 2.46, 21.25], [0.07, 4.42, 21.55], [0.12, 7.86, 21.62], [-1.39, 6.01, 21.74], [-9.06, 0.27, 22.68], [-7.78, 7.91, 22.8], [0.16, 1.87, 22.87], [-9.22, 3.83, 23.18], [-7.84, 2.1, 23.2], [-7.82, 5.56, 23.67], [0.27, 6.25, 23.77], [1.67, 7.37, 24.04], [0.85, 8.97, 24.13], [-6.39, 1.75, 24.76], [0.05, 3.72, 24.98], [-9.93, 0.12, 25.04], [-1.22, 5.46, 25.48], [-8.04, 3.58, 25.66], [-8.36, 7.13, 25.7], [-0.36, 7.52, 26.25], [-7.89, 1.02, 26.47], [-1.0, 9.16, 26.58], [-9.44, 3.47, 26.8], [0.0, 2.12, 26.91], [0.59, 5.11, 27.13], [-7.41, 5.51, 27.69], [-2.4, 9.05, 27.72], [1.45, 7.18, 27.9], [-8.63, 3.02, 28.34], [0.18, 8.91, 28.4], [-6.83, 1.39, 28.62], [-0.62, 3.66, 29.26], [-6.77, 5.27, 29.34], [-0.04, 6.38, 29.61], [-7.95, 7.07, 29.71], [-0.06, 1.03, 30.2], [-1.23, 8.82, 30.16], [-8.09, 1.29, 30.57], [-7.97, 4.71, 30.63], [-9.53, 2.91, 30.64], [1.6, 6.62, 31.53], [-0.02, 5.02, 31.89], [0.11, 8.18, 32.0], [-6.66, 0.63, 32.1], [-7.89, 8.42, 32.05], [-0.16, 2.62, 32.47], [-8.02, 3.32, 32.96], [-1.24, 4.35, 33.08], [-7.35, 5.97, 33.31], [-1.26, 8.13, 33.68], [-8.15, 0.68, 33.92], [-9.58, 2.38, 34.26], [-5.57, 0.26, 34.22], [-0.4, 4.15, 34.62], [-7.04, 0.27, 35.49], [0.12, 8.21, 35.83], [-8.18, 1.95, 36.03], [-7.77, 8.53, 36.03], [0.24, 6.07, 50.42], [-9.46, 4.03, 49.96], [-6.98, 3.22, 49.29], [-8.01, 5.29, 48.79], [0.43, 4.29, 47.8], [-0.62, 6.36, 47.22], [-8.84, 5.57, 46.56], [-7.78, 3.48, 45.95], [0.23, 6.08, 45.05], [-9.38, 4.0, 44.44], [-6.94, 3.21, 43.76], [-8.01, 5.29, 43.15], [0.44, 4.28, 42.23], [-0.57, 6.41, 41.56], [-8.88, 5.54, 40.89], [-7.87, 3.48, 40.46], [0.25, 6.03, 39.17], [-9.46, 3.67, 38.8], [-6.96, 3.36, 38.42], [-8.09, 5.32, 38.28], [-5.56, 4.49, 50.42], [-4.59, 2.44, 49.96], [-2.11, 1.63, 49.29], [-3.14, 3.71, 48.79], [-5.37, 2.7, 47.8], [-6.42, 4.78, 47.22], [-3.97, 3.98, 46.56], [-2.91, 1.9, 45.95], [-5.57, 4.5, 45.05], [-4.51, 2.42, 44.44], [-2.07, 1.63, 43.76], [-3.13, 3.71, 43.15], [-5.34, 2.69, 42.21], [-6.41, 4.79, 41.65], [-3.96, 4.07, 41.0], [-2.99, 1.91, 40.44], [-5.46, 4.71, 39.42], [-4.7, 2.5, 39.16], [-2.43, 1.7, 38.16], [-3.42, 3.81, 37.95], [1.17, 9.23, 50.42], [-8.53, 7.19, 49.96], [-6.06, 6.38, 49.29], [-7.08, 8.45, 48.79], [1.36, 7.45, 47.8], [-2.48, 0.03, 47.22], [-7.91, 8.73, 46.56], [-6.86, 6.65, 45.95], [1.16, 9.25, 45.05], [-8.45, 7.16, 44.44], [-6.02, 6.37, 43.76], [-7.08, 8.45, 43.15], [1.4, 7.45, 42.23], [0.29, 9.48, 41.61], [-7.94, 8.83, 40.99], [-6.95, 6.72, 40.48], [1.21, 9.43, 39.39], [2.11, 7.35, 38.99], [-6.19, 6.58, 38.31], [-7.22, 8.53, 37.6], [-4.63, 7.65, 50.42], [-3.66, 5.61, 49.96], [-1.18, 4.8, 49.29], [-2.21, 6.87, 48.79], [-4.44, 5.87, 47.8], [-5.5, 7.94, 47.22], [-3.04, 7.15, 46.56], [-1.99, 5.07, 45.95], [-4.64, 7.66, 45.05], [-3.58, 5.58, 44.44], [-1.15, 4.79, 43.76], [-2.21, 6.87, 43.15], [-4.41, 5.88, 42.28], [-5.48, 7.94, 41.71], [-2.99, 7.18, 41.02], [-1.95, 5.09, 40.37], [-4.69, 7.62, 39.58], [-3.48, 5.84, 38.88], [-1.29, 4.64, 38.23], [-1.77, 6.77, 37.71], [-0.69, 2.9, 50.42], [-10.39, 0.86, 49.96], [-7.91, 0.05, 49.29], [-8.94, 2.12, 48.79], [-0.5, 1.12, 47.8], [-1.55, 3.2, 47.22], [-9.77, 2.4, 46.56], [-8.71, 0.32, 45.95], [-0.7, 2.92, 45.05], [-10.31, 0.84, 44.44], [-7.87, 0.04, 43.76], [-8.93, 2.13, 43.15], [-0.51, 1.12, 42.3], [-1.55, 3.2, 41.64], [-9.8, 2.35, 41.01], [-8.7, 0.29, 40.4], [-0.81, 2.8, 39.46], [-10.2, 0.97, 38.86], [-5.17, 9.3, 38.21], [-8.51, 1.9, 37.66], [-6.48, 1.32, 50.42], [-2.74, 8.77, 49.96], [-0.26, 7.96, 49.29], [-4.07, 0.54, 48.79], [-3.51, 9.03, 47.8], [-7.35, 1.62, 47.22], [-4.9, 0.82, 46.56], [-1.06, 8.23, 45.95], [-6.5, 1.34, 45.05], [-2.65, 8.75, 44.44], [-0.22, 7.95, 43.76], [-4.06, 0.54, 43.15], [-3.49, 9.01, 42.29], [-7.32, 1.6, 41.63], [-4.95, 0.74, 40.99], [-1.02, 8.23, 40.21], [-6.56, 1.22, 39.35], [-2.74, 8.52, 38.79], [-0.27, 8.4, 37.97], [-4.57, 0.78, 37.75]], "relaxed_positions_A": [[-4.23, 6.34, 7.18], [-2.35, 4.64, 8.32], [-2.49, 7.62, 8.92], [-3.37, 6.09, 8.61], [-4.77, 2.14, 9.77], [-4.79, 5.85, 9.85], [-0.95, 4.06, 9.99], [-2.08, 5.65, 10.77], [-6.44, 7.57, 10.74], [-3.1, 0.33, 11.17], [-3.96, 1.95, 11.3], [-2.46, 2.98, 11.43], [-5.0, 3.78, 11.83], [-5.06, 7.31, 12.36], [-3.71, 5.59, 12.25], [-2.41, 7.69, 12.52], [-5.17, 1.38, 12.56], [-3.95, 9.16, 12.87], [-0.89, 3.4, 13.68], [-2.46, 1.58, 13.83], [-2.37, 4.99, 13.89], [-6.43, 6.94, 14.21], [-5.05, 5.22, 14.24], [-5.04, 8.71, 14.72], [-7.62, 9.39, 14.81], [-3.67, 1.02, 15.08], [-4.48, 2.62, 15.17], [-3.61, 4.89, 15.8], [-2.5, 6.86, 16.02], [-1.82, 3.26, 16.08], [-3.77, 8.6, 16.52], [-5.26, 6.72, 16.7], [-3.03, 0.78, 16.74], [-0.36, 1.17, 17.3], [-5.11, 4.16, 17.51], [-1.0, 2.81, 17.62], [-6.66, 6.61, 17.85], [-2.55, 5.26, 17.95], [-7.3, 8.25, 18.17], [-4.63, 8.65, 18.73], [-2.4, 2.7, 18.76], [-3.89, 0.82, 18.94], [-5.84, 6.16, 19.39], [-5.15, 2.56, 19.44], [-4.05, 4.54, 19.66], [-3.18, 6.81, 20.3], [-3.99, 8.41, 20.38], [-0.04, 0.03, 20.65], [-2.62, 0.72, 20.75], [-2.6, 4.18, 21.23], [-1.22, 2.46, 21.25], [-5.27, 4.42, 21.55], [-5.22, 7.86, 21.62], [-6.72, 6.01, 21.74], [-3.72, 0.27, 22.68], [-2.44, 7.91, 22.8], [-5.17, 1.87, 22.87], [-3.89, 3.83, 23.18], [-2.5, 2.1, 23.2], [-2.49, 5.56, 23.67], [-5.07, 6.25, 23.77], [-3.67, 7.37, 24.04], [-4.48, 8.97, 24.13], [-1.05, 1.75, 24.76], [-5.29, 3.72, 24.98], [-4.6, 0.12, 25.04], [-6.55, 5.46, 25.48], [-2.71, 3.58, 25.66], [-3.03, 7.13, 25.7], [-5.69, 7.52, 26.25], [-2.56, 1.02, 26.47], [-6.33, 9.16, 26.58], [-4.11, 3.47, 26.8], [-5.33, 2.12, 26.91], [-4.75, 5.11, 27.13], [-2.08, 5.51, 27.69], [-7.73, 9.05, 27.72], [-3.89, 7.18, 27.9], [-3.29, 3.02, 28.34], [-5.15, 8.91, 28.4], [-1.5, 1.39, 28.62], [-5.96, 3.66, 29.26], [-1.44, 5.27, 29.34], [-5.37, 6.38, 29.61], [-2.62, 7.07, 29.71], [-5.4, 1.03, 30.2], [-6.56, 8.82, 30.22], [-2.76, 1.29, 30.54], [-2.63, 4.7, 30.64], [-4.22, 2.89, 30.75], [-3.75, 6.61, 31.53], [-5.26, 4.87, 31.86], [-5.25, 8.15, 31.99], [-1.37, 0.72, 32.13], [-2.54, 8.39, 31.98], [-5.46, 2.47, 32.62], [-2.69, 3.18, 32.93], [-6.46, 4.33, 33.13], [-2.16, 5.92, 33.24], [-6.65, 8.24, 33.78], [-2.84, 0.51, 33.9], [-4.24, 2.14, 34.48], [-0.28, 0.66, 34.3], [-5.66, 4.1, 34.67], [-1.66, 0.2, 35.54], [-4.83, 8.13, 35.37], [-2.42, 1.83, 35.98], [-5.37, 1.24, 36.31], [1.1, 6.34, 7.18], [-7.69, 4.64, 8.32], [-7.83, 7.62, 8.92], [-8.71, 6.09, 8.61], [0.56, 2.14, 9.77], [0.55, 5.85, 9.85], [-6.28, 4.06, 9.99], [-7.42, 5.65, 10.77], [-1.11, 7.57, 10.74], [-8.43, 0.33, 11.17], [-9.29, 1.95, 11.3], [-7.79, 2.98, 11.43], [0.34, 3.78, 11.83], [0.28, 7.31, 12.36], [1.62, 5.59, 12.25], [-7.74, 7.69, 12.52], [0.16, 1.38, 12.56], [1.39, 9.16, 12.87], [-6.22, 3.4, 13.68], [-7.8, 1.58, 13.83], [-7.7, 4.99, 13.89], [-1.09, 6.94, 14.21], [0.28, 5.22, 14.24], [0.3, 8.71, 14.72], [-2.28, 9.39, 14.81], [-9.0, 1.02, 15.08], [-9.82, 2.62, 15.17], [-8.94, 4.89, 15.8], [-7.84, 6.86, 16.02], [-7.15, 3.26, 16.08], [1.56, 8.6, 16.52], [0.08, 6.72, 16.7], [-8.36, 0.78, 16.74], [-5.69, 1.17, 17.3], [0.23, 4.16, 17.51], [-6.33, 2.81, 17.62], [-1.32, 6.61, 17.85], [-7.89, 5.26, 17.95], [-1.96, 8.25, 18.17], [0.7, 8.65, 18.73], [-7.73, 2.7, 18.76], [-9.22, 0.82, 18.94], [-0.51, 6.16, 19.39], [0.18, 2.56, 19.44], [1.28, 4.54, 19.66], [-8.51, 6.81, 20.3], [1.34, 8.41, 20.38], [-5.37, 0.03, 20.65], [-7.95, 0.72, 20.75], [-7.94, 4.18, 21.23], [-6.55, 2.46, 21.25], [0.07, 4.42, 21.55], [0.12, 7.86, 21.62], [-1.39, 6.01, 21.74], [-9.06, 0.27, 22.68], [-7.78, 7.91, 22.8], [0.16, 1.87, 22.87], [-9.22, 3.83, 23.18], [-7.84, 2.1, 23.2], [-7.82, 5.56, 23.67], [0.27, 6.25, 23.77], [1.67, 7.37, 24.04], [0.85, 8.97, 24.13], [-6.39, 1.75, 24.76], [0.05, 3.72, 24.98], [-9.93, 0.12, 25.04], [-1.22, 5.46, 25.48], [-8.04, 3.58, 25.66], [-8.36, 7.13, 25.7], [-0.36, 7.52, 26.25], [-7.89, 1.02, 26.47], [-1.0, 9.16, 26.58], [-9.44, 3.47, 26.8], [0.0, 2.12, 26.91], [0.59, 5.11, 27.13], [-7.41, 5.51, 27.69], [-2.4, 9.05, 27.72], [1.45, 7.18, 27.9], [-8.63, 3.02, 28.34], [0.18, 8.91, 28.4], [-6.83, 1.39, 28.62], [-0.62, 3.66, 29.26], [-6.77, 5.27, 29.34], [-0.04, 6.38, 29.61], [-7.95, 7.07, 29.71], [-0.06, 1.03, 30.18], [-1.21, 8.8, 30.19], [-8.09, 1.29, 30.55], [-8.0, 4.71, 30.6], [-9.54, 2.91, 30.65], [1.63, 6.61, 31.55], [0.01, 4.99, 31.87], [0.11, 8.12, 31.94], [-6.67, 0.62, 32.1], [-7.91, 8.46, 32.09], [-0.12, 2.58, 32.46], [-7.99, 3.33, 32.98], [-1.26, 4.33, 33.02], [-7.29, 5.97, 33.3], [-1.26, 8.09, 33.67], [-8.22, 0.68, 33.88], [-9.6, 2.44, 34.3], [-5.58, 0.22, 34.18], [-0.46, 4.15, 34.57], [-7.05, 0.28, 35.42], [-0.04, 8.28, 35.76], [-8.1, 2.0, 35.94], [-7.94, 8.43, 35.97], [0.22, 6.05, 50.26], [-9.48, 4.01, 49.8], [-7.0, 3.2, 49.14], [-8.03, 5.27, 48.64], [0.41, 4.27, 47.65], [-0.64, 6.35, 47.07], [-8.86, 5.55, 46.41], [-7.8, 3.47, 45.79], [0.21, 6.07, 44.9], [-9.4, 3.98, 44.29], [-6.96, 3.19, 43.61], [-8.03, 5.28, 43.0], [0.41, 4.26, 42.07], [-0.6, 6.42, 41.42], [-8.92, 5.52, 40.74], [-7.92, 3.47, 40.3], [0.24, 6.09, 38.97], [-9.49, 3.65, 38.6], [-6.97, 3.38, 38.3], [-8.15, 5.3, 37.99], [-5.58, 4.47, 50.26], [-4.61, 2.43, 49.8], [-2.13, 1.62, 49.14], [-3.16, 3.69, 48.64], [-5.39, 2.69, 47.65], [-6.44, 4.76, 47.07], [-3.99, 3.97, 46.41], [-2.93, 1.89, 45.79], [-5.59, 4.48, 44.9], [-4.53, 2.4, 44.29], [-2.09, 1.61, 43.61], [-3.15, 3.69, 43.0], [-5.34, 2.66, 42.05], [-6.43, 4.73, 41.5], [-3.94, 4.05, 40.82], [-2.99, 1.85, 40.25], [-5.43, 4.7, 39.23], [-4.73, 2.45, 39.02], [-2.39, 1.51, 37.94], [-3.29, 3.75, 38.09], [1.15, 9.22, 50.26], [-8.55, 7.17, 49.8], [-6.08, 6.37, 49.14], [-7.1, 8.44, 48.64], [1.34, 7.43, 47.65], [-2.5, 0.02, 47.07], [-7.93, 8.72, 46.41], [-6.88, 6.63, 45.79], [1.13, 9.23, 44.9], [-8.47, 7.15, 44.29], [-6.04, 6.36, 43.61], [-7.1, 8.44, 43.0], [1.38, 7.41, 42.08], [0.27, 9.44, 41.45], [-7.95, 8.8, 40.83], [-6.94, 6.66, 40.34], [1.21, 9.34, 39.22], [2.14, 7.27, 38.87], [-6.2, 6.54, 38.15], [-7.28, 8.48, 37.48], [-4.65, 7.63, 50.26], [-3.68, 5.59, 49.8], [-1.2, 4.78, 49.14], [-2.23, 6.85, 48.64], [-4.46, 5.85, 47.65], [-5.52, 7.93, 47.07], [-3.06, 7.13, 46.41], [-2.01, 5.05, 45.79], [-4.66, 7.65, 44.9], [-3.6, 5.57, 44.29], [-1.17, 4.78, 43.61], [-2.23, 6.86, 43.0], [-4.43, 5.85, 42.11], [-5.5, 7.93, 41.56], [-3.02, 7.16, 40.86], [-1.95, 5.1, 40.21], [-4.73, 7.61, 39.43], [-3.48, 5.88, 38.71], [-1.25, 4.7, 38.08], [-1.84, 6.75, 37.36], [-0.71, 2.89, 50.26], [-10.41, 0.85, 49.8], [-7.93, 0.04, 49.14], [-8.96, 2.11, 48.64], [-0.52, 1.11, 47.65], [-1.57, 3.18, 47.07], [-9.79, 2.39, 46.41], [-8.73, 0.3, 45.79], [-0.72, 2.9, 44.9], [-10.33, 0.82, 44.29], [-7.89, 0.03, 43.61], [-8.95, 2.11, 43.0], [-0.53, 1.1, 42.12], [-1.57, 3.17, 41.47], [-9.85, 2.34, 40.82], [-8.75, 0.3, 40.22], [-0.85, 2.8, 39.22], [-10.25, 0.98, 38.62], [-5.21, 9.29, 38.05], [-8.48, 1.9, 37.55], [-6.5, 1.31, 50.26], [-2.76, 8.76, 49.8], [-0.28, 7.95, 49.14], [-4.09, 0.53, 48.64], [-3.53, 9.02, 47.65], [-7.37, 1.6, 47.07], [-4.92, 0.8, 46.41], [-1.08, 8.22, 45.79], [-6.52, 1.32, 44.9], [-2.67, 8.73, 44.29], [-0.24, 7.94, 43.61], [-4.08, 0.53, 43.0], [-3.51, 8.99, 42.14], [-7.36, 1.6, 41.47], [-4.96, 0.71, 40.83], [-1.06, 8.21, 40.03], [-6.58, 1.19, 39.22], [-2.78, 8.43, 38.61], [-0.27, 8.4, 37.78], [-4.61, 0.71, 37.67]], "largest_force_eV_per_A": 0.088}, "notes_on_the_results": {"warnings": ["Y₂MoO₆'s bare levels, and so the dipole, are those of its partly filled plane, and may be far from a real surface's. So may the line-up, where the crystals hardly bond.", "The Fermi level has reached r²SCAN's own conduction band, whose carriers hold it back, so the barriers are less sure. The edges are read just behind the relaxed atoms.", "The joined cell has rearranged, moving an atom of O in Y₂MoO₆ by 1.8 Å, and another search could end elsewhere."]}, "run_times": ["structure search with the learned potential PET-MAD and D3 (336 atoms): 1,180 s on 16 vCPUs (AMD EPYC).", "r²SCAN+rVV10 potentials and edges of a bulk crystal in our DFT code (36 atoms): 29 s on 16 vCPUs (Intel Xeon).", "HSE06 band edges of a bulk crystal in our DFT code (36 atoms): 14 s on 60 vCPUs (AMD EPYC).", "r²SCAN+rVV10 relaxation of a slab in our DFT code, 6 runs (120 to 336 atoms): 137 to 4,146 s each on 16 vCPUs (AMD EPYC, Intel Xeon).", "r²SCAN+rVV10 single point of a slab in our DFT code, 2 runs (336 atoms): 487 to 664 s each on 60 vCPUs (Intel Xeon).", "r²SCAN+rVV10 single point of a slab in our DFT code, 3 runs (120 to 216 atoms): 113 to 272 s each on 16 vCPUs (AMD EPYC)."]}